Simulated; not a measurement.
{"subject": "Diffusion of C along the Σ5 (210)[001] symmetric tilt boundary of Au (fcc)", "series": ["Solutes and the host's own atoms diffusing along the Σ5 (210)[001] symmetric tilt boundary of Au (fcc), in which the moving element changes", "Diffusion of C along grain boundaries of Au (fcc), in which the boundary changes", "Diffusion of C along the Σ5 (210)[001] symmetric tilt boundary of metals, in which the host changes"], "method": "Plane-wave PAW r²SCAN, at a cutoff of 420 eV, with no spin–orbit coupling, zero-point energy, tunnelling or entropy. The periodic cell has 116 sites and one defect, 8.2 Å from its images. Its size is fixed, as are the atoms at its second boundary, 13.7 Å away. The perfect crystal's cell has 108 sites, and meshes that are about as dense. A learned potential proposed the defect's forms and the hops between them, some of several atoms at once, within about 4.5 Å of the boundary. An optimiser of ours then relaxed on r²SCAN's forces the forms that might be lowest, and the forms and saddles of the lowest routes, aiming at 0.03 eV/Å, on 5 k-points and with a Gaussian smearing of 0.25 eV. Those runs had no spin. Hops in which atoms pass from site to site in a ring round the cell were left out. Each relaxed hop was traced from end to end, in steps that move no atom by more than about 1 Å, so a short one may have no points but its ends and its top. No frequencies were calculated. Each energy is a single point on 26 k-points, with a search for lower electronic states, extrapolated from a smearing of 0.15 eV. There the program solves a few k-points and interpolates to the rest, and the search's trials take a coarser mesh. The other methods are such single points on r²SCAN's deciding structures, on 26 k-points, scaled to their own volume of Au: PBEsol (390 eV, lengths × 0.9893) and RPBE (390 eV, lengths × 1.0183). Lengths, charges and moments are r²SCAN's. A route is a chain of hops that carries C on without end, at least partly along the named direction, and its migration barrier is its highest point over that defect's lowest form. Each activation energy counts from the lowest state in its own cell, so where the boundary binds the mover it can have a higher one than the crystal and still carry more. An activation energy adds the cost of forming that defect from the lowest state of C in the same cell, with the host's atoms taken from or given to the perfect crystal. C was made to travel only as an interstitial.", "known_errors": "In random cases without a gap, a second search, twice as hard and on another potential, changed the easiest direction's value by 0.03 eV on average (2% of the mean value), and by over 0.1 eV in 4 of 32, and the other direction's by 0.02 eV on average (1% of the mean value), and by over 0.1 eV in 3 of 32. In tests, mostly of metals' grain boundaries, a new search in a cell of about twice the area changed the easiest direction's value by 0.15 eV on average (8% of the mean value), and by over 0.1 eV in 7 of 12, and the other direction's by 0.13 eV on average (6% of the mean value), and by over 0.1 eV in 3 of 11. One ordered boundary or interface at 0 K isn't a real one, which is more disordered and has many routes.", "lab_check": "This sort missed its lab check, of activation energies in metals. Differences between guests in one metal were off by 0.41 eV, or 148% of their measured size. Differences between metals' self-diffusion were off by 0.50 eV, or 54% of their measured size. Most guests' measurements are of the triple product, which includes segregation, and were compared with the route's top over the guest in the perfect crystal. The median of three of our higher-energy boundaries stood for a polycrystal. Each was taken in its easiest direction, though a real polycrystal needs the harder ones too.", "clean_boundary": {"method": "r²SCAN", "crystal": "fcc", "sigma": 5, "disorientation_deg": 36.87, "energy_J_m2": 0.393, "excess_volume_A": 0.35, "work_of_separation_J_m2": 1.65, "roomiest_hole_radius_A": 2.23, "roomiest_hole_radius_in_the_bulk_A": 2.06, "repeat_in_coincidence_cells": 4, "found_by": "A search of 22,169 trials on interatomic potentials, ranked by the learned PET-MAD, varied the grains' slide, the boundary's number of atoms and its repeat, at the crystal's composition. r²SCAN relaxed the lowest candidates, and this is the lowest of those that ended soundly, or the simplest that ties with it. Another form lies within 3% of its energy."}, "in_the_perfect_crystal": [{"defect": "C on a site", "searched": {"PET-MAD": {"starts": 5, "forms": 2}, "r²SCAN": {"forms": 2}}, "forms": [{"form": "A", "C": {"neighbours_A": {"Au": [2.07, 2.12, 2.12, 2.13, 2.13]}, "next_atom_beyond_those_A": 3.44, "Voronoi_volume_A3": 12.8, "from_the_nearest_Au_site_A": 1.85, "Bader_charge_e": -0.42}, "over_the_lowest_form_eV": {"r²SCAN": 0.0}}], "lowest_form_over_the_lowest_state_of_C_here_eV": {"r²SCAN": 0.23, "PBEsol": 0.26, "RPBE": 0.13}}, {"defect": "C as an interstitial", "searched": {"PET-MAD": {"starts": 23, "forms": 2, "paths": 8}, "r²SCAN": {"forms": 2, "paths": 1}}, "forms": [{"form": "A", "C": {"neighbours_A": {"Au": [2.03, 2.03, 2.03, 2.03]}, "next_atom_beyond_those_A": 3.43, "Voronoi_volume_A3": 12.5, "Bader_charge_e": -0.35}, "over_the_lowest_form_eV": {"r²SCAN": 0.0}}, {"form": "B", "C": {"neighbours_A": {"Au": [2.18, 2.18, 2.18, 2.18, 2.18, 2.18]}, "next_atom_beyond_those_A": 3.6, "Voronoi_volume_A3": 10.4, "Bader_charge_e": -0.49}, "over_the_lowest_form_eV": {"r²SCAN": 0.18}}], "lowest_form_over_the_lowest_state_of_C_here_eV": {"r²SCAN": 0.0, "PBEsol": 0.0, "RPBE": 0.0}, "main_hops": [{"hop": 1, "between_forms": ["A", "B"], "atoms_that_move_A": [["C", 1.78]], "C_at_the_top": {"neighbours_A": {"Au": [2.02, 2.03, 2.03]}, "next_atom_beyond_those_A": 2.61, "Voronoi_volume_A3": 11.8, "Bader_charge_e": -0.41}, "top_over_its_two_ends_eV": {"r²SCAN": [0.52, 0.35]}, "top_over_the_lowest_form_eV": {"r²SCAN": 0.52}}], "lowest_route_in_any_direction": {"hops_in_a_repeat": 2, "repeat_A": 2.91, "highest_hop": 1, "migration_barrier_eV": {"r²SCAN": 0.52, "PBEsol": 0.52, "RPBE": 0.49}}}], "at_the_boundary": [{"defect": "C on a site", "searched": {"PET-MAD": {"starts": 35, "forms": 21}, "r²SCAN": {"forms": 4}}, "forms": [{"form": "A", "C": {"height_A": 2.16, "neighbours_A": {"Au": [2.02, 2.04, 2.05, 2.09]}, "next_atom_beyond_those_A": 3.36, "Voronoi_volume_A3": 13.4, "from_the_nearest_Au_site_A": 1.37, "Bader_charge_e": -0.34}, "host_atoms_well_off_their_sites": 1, "over_the_lowest_form_eV": {"r²SCAN": 0.0}}], "lowest_form_over_the_lowest_state_of_C_here_eV": {"r²SCAN": 0.03, "PBEsol": 0.08, "RPBE": 0.03}}, {"defect": "C as an interstitial", "searched": {"PET-MAD": {"starts": 132, "forms": 111, "paths": 853}, "r²SCAN": {"forms": 24, "paths": 22, "further_tops_looked_at": 34}}, "forms": [{"form": "A", "C": {"height_A": 1.31, "neighbours_A": {"Au": [2.08, 2.08, 2.11, 2.16, 2.17]}, "next_atom_beyond_those_A": 3.34, "Voronoi_volume_A3": 11.8, "Bader_charge_e": -0.42}, "over_the_lowest_form_eV": {"r²SCAN": 0.0}}, {"form": "B", "C": {"height_A": 2.28, "neighbours_A": {"Au": [2.04, 2.04, 2.05, 2.09]}, "next_atom_beyond_those_A": 3.15, "Voronoi_volume_A3": 13.1, "Bader_charge_e": -0.35}, "over_the_lowest_form_eV": {"r²SCAN": 0.0}}, {"form": "C", "C": {"height_A": 0.43, "neighbours_A": {"Au": [2.13, 2.13, 2.15, 2.16, 2.17]}, "next_atom_beyond_those_A": 3.1, "Voronoi_volume_A3": 12.1, "Bader_charge_e": -0.42}, "over_the_lowest_form_eV": {"r²SCAN": 0.04}}, {"form": "D", "C": {"height_A": 0.35, "neighbours_A": {"Au": [2.11, 2.12, 2.12, 2.15, 2.25]}, "next_atom_beyond_those_A": 3.08, "Voronoi_volume_A3": 12.0, "Bader_charge_e": -0.43}, "over_the_lowest_form_eV": {"r²SCAN": 0.15}}, {"form": "E", "C": {"height_A": 0.37, "neighbours_A": {"Au": [2.02, 2.06, 2.08, 2.08]}, "next_atom_beyond_those_A": 3.23, "Voronoi_volume_A3": 13.2, "Bader_charge_e": -0.34}, "over_the_lowest_form_eV": {"r²SCAN": 0.15}}, {"form": "F", "C": {"height_A": 0.38, "neighbours_A": {"Au": [2.03, 2.05, 2.07, 2.07]}, "next_atom_beyond_those_A": 3.25, "Voronoi_volume_A3": 13.1, "Bader_charge_e": -0.33}, "over_the_lowest_form_eV": {"r²SCAN": 0.15}}, {"form": "G", "C": {"height_A": 0.62, "neighbours_A": {"Au": [2.03, 2.04, 2.05, 2.09]}, "next_atom_beyond_those_A": 3.11, "Voronoi_volume_A3": 13.1, "Bader_charge_e": -0.34}, "over_the_lowest_form_eV": {"r²SCAN": 0.16}}, {"form": "H", "C": {"height_A": 0.74, "neighbours_A": {"Au": [2.11, 2.13, 2.19, 2.2, 2.24]}, "next_atom_beyond_those_A": 2.73, "Voronoi_volume_A3": 11.6, "Bader_charge_e": -0.44}, "over_the_lowest_form_eV": {"r²SCAN": 0.25}}, {"form": "I", "C": {"height_A": 0.51, "neighbours_A": {"Au": [2.06, 2.06, 2.1, 2.14]}, "next_atom_beyond_those_A": 2.71, "Voronoi_volume_A3": 11.9, "Bader_charge_e": -0.39}, "over_the_lowest_form_eV": {"r²SCAN": 0.27}}, {"form": "J", "C": {"height_A": 0.77, "neighbours_A": {"Au": [2.11, 2.15, 2.19, 2.2, 2.23, 2.67]}, "next_atom_beyond_those_A": 3.23, "Voronoi_volume_A3": 11.6, "Bader_charge_e": -0.45}, "over_the_lowest_form_eV": {"r²SCAN": 0.27}}, {"form": "K", "C": {"height_A": 0.51, "neighbours_A": {"Au": [2.11, 2.12, 2.12, 2.18, 2.26]}, "next_atom_beyond_those_A": 3.02, "Voronoi_volume_A3": 11.7, "Bader_charge_e": -0.42}, "over_the_lowest_form_eV": {"r²SCAN": 0.29}}], "lowest_form_over_the_lowest_state_of_C_here_eV": {"r²SCAN": 0.0, "PBEsol": 0.0, "RPBE": 0.0}, "main_hops": [{"hop": 1, "between_forms": ["E", "J"], "atoms_that_move_A": [["C", 1.36]], "C_at_the_top": {"height_A": 0.48, "neighbours_A": {"Au": [2.08, 2.1, 2.11, 2.13, 2.51]}, "next_atom_beyond_those_A": 3.09, "Voronoi_volume_A3": 12.2, "Bader_charge_e": -0.4}, "top_over_its_two_ends_eV": {"r²SCAN": [0.14, 0.01]}, "top_over_the_lowest_form_eV": {"r²SCAN": 0.29}}, {"hop": 2, "between_forms": ["E", "G"], "atoms_that_move_A": [["C", 1.15]], "C_at_the_top": {"height_A": 0.13, "neighbours_A": {"Au": [2.04, 2.06, 2.06, 2.37, 2.44]}, "next_atom_beyond_those_A": 3.16, "Voronoi_volume_A3": 13.0, "Bader_charge_e": -0.37}, "top_over_its_two_ends_eV": {"r²SCAN": [0.2, 0.19]}, "top_over_the_lowest_form_eV": {"r²SCAN": 0.34}}, {"hop": 3, "between_forms": ["H", "K"], "atoms_that_move_A": [["C", 0.86]], "C_at_the_top": {"height_A": 0.49, "neighbours_A": {"Au": [2.1, 2.13, 2.24, 2.33, 2.36, 2.38]}, "next_atom_beyond_those_A": 3.16, "Voronoi_volume_A3": 11.7, "Bader_charge_e": -0.45}, "top_over_its_two_ends_eV": {"r²SCAN": [0.11, 0.07]}, "top_over_the_lowest_form_eV": {"r²SCAN": 0.36}}, {"hop": 4, "between_forms": ["C", "F"], "atoms_that_move_A": [["C", 2.0]], "C_at_the_top": {"height_A": 0.46, "neighbours_A": {"Au": [2.13, 2.13, 2.14, 2.22, 2.34, 2.54]}, "next_atom_beyond_those_A": 3.31, "Voronoi_volume_A3": 11.6, "Bader_charge_e": -0.45}, "top_over_its_two_ends_eV": {"r²SCAN": [0.32, 0.21]}, "top_over_the_lowest_form_eV": {"r²SCAN": 0.36}}, {"hop": 5, "between_forms": ["D", "J"], "atoms_that_move_A": [["C", 1.5]], "C_at_the_top": {"height_A": 0.52, "neighbours_A": {"Au": [2.1, 2.13, 2.23, 2.29, 2.41, 2.41]}, "next_atom_beyond_those_A": 3.15, "Voronoi_volume_A3": 11.8, "Bader_charge_e": -0.44}, "top_over_its_two_ends_eV": {"r²SCAN": [0.22, 0.09]}, "top_over_the_lowest_form_eV": {"r²SCAN": 0.37}}, {"hop": 6, "between_forms": ["A", "C"], "atoms_that_move_A": [["C", 2.03]], "C_at_the_top": {"height_A": 1.08, "neighbours_A": {"Au": [2.07, 2.07, 2.09, 2.11, 2.51]}, "next_atom_beyond_those_A": 3.15, "Voronoi_volume_A3": 12.2, "Bader_charge_e": -0.4}, "top_over_its_two_ends_eV": {"r²SCAN": [0.41, 0.36]}, "top_over_the_lowest_form_eV": {"r²SCAN": 0.41}}, {"hop": 7, "between_forms": ["I", "A"], "atoms_that_move_A": [["C", 2.02]], "C_at_the_top": {"height_A": 0.7, "neighbours_A": {"Au": [2.1, 2.15, 2.16, 2.24, 2.53, 2.54]}, "next_atom_beyond_those_A": 2.95, "Voronoi_volume_A3": 11.9, "Bader_charge_e": -0.45}, "top_over_its_two_ends_eV": {"r²SCAN": [0.15, 0.42]}, "top_over_the_lowest_form_eV": {"r²SCAN": 0.42}}], "lowest_route_along_[001]": {"highest_hop": 5, "migration_barrier_eV": {"r²SCAN": 0.37, "PBEsol": 0.31, "RPBE": 0.39}}, "lowest_route_along_[1-20]": {"hops_in_a_repeat": 12, "repeat_A": {"[001]": 0.0, "[1-20]": 9.22}, "highest_hop": 7, "migration_barrier_eV": {"r²SCAN": 0.42, "PBEsol": 0.41, "RPBE": 0.46}}}], "result": {"in the perfect crystal": {"carried_in_r²SCAN_by": "C as an interstitial", "activation_energy_eV": {"r²SCAN": 0.52, "PBEsol": 0.52, "RPBE": 0.49}}, "along [001]": {"carried_in_r²SCAN_by": "C as an interstitial", "activation_energy_eV": {"r²SCAN": 0.37, "PBEsol": 0.31, "RPBE": 0.39}}, "along [1-20]": {"carried_in_r²SCAN_by": "C as an interstitial", "activation_energy_eV": {"r²SCAN": 0.42, "PBEsol": 0.41, "RPBE": 0.46}}, "segregation_energy_eV_negative_if_bound": {"r²SCAN": -0.68, "PBEsol": -0.84, "RPBE": -0.59}, "easiest_top_over_the_lowest_state_in_the_perfect_crystal_eV": {"r²SCAN": -0.31, "PBEsol": -0.53, "RPBE": -0.2}, "easiest_direction_less_the_perfect_crystal_eV": {"r²SCAN": -0.16, "PBEsol": -0.21, "RPBE": -0.11}, "agreement": "The methods agree on the sign. In r²SCAN, PBEsol and RPBE the activation energy is lower along the boundary. They span 0.10 eV, or 48% of the largest.", "with_the_segregation_energy_counted": {"about": "That difference plus the segregation energy is the change in the activation energy of the flux of C, while it's dilute and in equilibrium with the perfect crystal. A strongly bound one soon fills its sites, and then gains less.", "easiest_direction_less_the_perfect_crystal_eV": {"r²SCAN": -0.84, "PBEsol": -1.05, "RPBE": -0.7}, "agreement": "The methods agree on the sign. In r²SCAN, PBEsol and RPBE that flux has a lower activation energy along the boundary. They span 0.35 eV, or 33% of the largest."}, "log10_rates": {"about": "The common logarithm of (kT/h) exp(−E/kT), per second, with that activation energy as E. The prefactor is assumed, and entropies and correlation are left out, so it may be off by a few powers of ten.", "at_100_C": {"easiest direction": {"r²SCAN": 7.9, "PBEsol": 8.7, "RPBE": 7.6, "spread": 1.1}, "perfect crystal": {"r²SCAN": 5.9, "PBEsol": 5.9, "RPBE": 6.3, "spread": 0.4}}, "at_400_C": {"easiest direction": {"r²SCAN": 10.4, "PBEsol": 10.8, "RPBE": 10.2, "spread": 0.6}, "perfect crystal": {"r²SCAN": 9.3, "PBEsol": 9.3, "RPBE": 9.5, "spread": 0.2}}}}, "structures": {"of": "C as an interstitial, at the boundary, relaxed in r²SCAN", "cell_A": [[8.249, 0.0, 0.0], [0.0, 9.2226, 0.0], [0.0, 0.0, 27.4484]], "boundary_at_z_A": 13.72, "symbols": "Au Au Au Au Au Au Au Au Au Au Au Au Au Au Au Au Au Au Au Au Au Au Au Au Au Au Au Au Au Au Au Au Au Au Au Au Au Au Au Au Au Au Au Au Au Au Au Au Au Au Au Au Au Au Au Au Au Au Au Au Au Au Au Au Au Au Au Au Au Au Au Au Au Au Au Au Au Au Au Au Au Au Au Au Au Au Au Au Au Au Au Au Au Au Au Au Au Au Au Au Au Au Au Au Au Au Au Au Au Au Au Au Au Au Au Au C", "lowest_form_A": [[4.62, 3.72, 0.49], [1.56, 3.72, 0.5], [7.22, 8.39, 0.56], [3.09, 1.33, 0.61], [7.22, 1.81, 1.34], [5.21, 6.38, 1.35], [0.98, 6.38, 1.35], [0.98, 1.77, 26.1], [5.21, 1.76, 26.1], [7.22, 6.43, 26.11], [3.09, 5.94, 26.84], [7.22, 3.78, 26.89], [1.56, 8.34, 26.95], [4.62, 8.33, 26.95], [5.06, 0.03, 2.18], [1.12, 0.03, 2.18], [7.21, 4.54, 2.21], [3.09, 4.74, 2.51], [5.12, 2.75, 3.1], [1.06, 2.75, 3.11], [3.09, 7.46, 3.12], [7.21, 7.35, 3.18], [3.09, 0.97, 3.99], [7.22, 0.9, 4.04], [5.21, 5.52, 4.14], [0.97, 5.51, 4.14], [1.04, 8.3, 4.96], [5.14, 8.3, 4.96], [7.22, 3.64, 5.02], [3.08, 3.64, 5.09], [5.16, 1.83, 5.86], [1.02, 1.82, 5.9], [3.09, 6.43, 5.9], [7.21, 6.44, 5.94], [3.07, -0.01, 6.78], [7.22, -0.01, 6.79], [1.02, 4.56, 6.89], [5.14, 4.56, 6.88], [1.03, 7.34, 7.71], [5.13, 7.36, 7.72], [7.22, 2.72, 7.81], [3.08, 2.72, 7.84], [5.15, 0.93, 8.57], [1.01, 0.92, 8.69], [3.08, 5.47, 8.68], [7.18, 5.46, 8.68], [7.24, 8.26, 9.5], [3.04, 8.27, 9.53], [1.01, 3.65, 9.68], [5.14, 3.6, 9.7], [1.0, 6.4, 10.42], [5.11, 6.37, 10.46], [7.18, 1.86, 10.66], [3.11, 1.88, 10.63], [5.16, 9.13, 11.14], [0.93, -0.16, 11.43], [7.07, 4.65, 11.52], [3.17, 4.6, 11.54], [7.08, 7.42, 12.33], [3.2, 7.4, 12.34], [0.86, 3.05, 12.53], [5.19, 3.33, 13.15], [1.02, 5.75, 13.11], [6.63, 0.82, 13.3], [3.82, 0.8, 13.35], [3.57, 5.46, 14.26], [6.76, 5.47, 14.26], [1.03, 0.83, 14.28], [5.2, 7.81, 14.55], [1.12, 7.45, 15.21], [3.15, 2.82, 15.17], [7.3, 2.83, 15.08], [3.21, 9.24, 16.02], [7.22, 9.22, 15.98], [1.08, 4.68, 15.9], [5.2, 4.49, 16.25], [3.2, 6.47, 16.89], [7.23, 6.46, 16.86], [5.23, 1.78, 16.94], [1.07, 1.88, 16.92], [5.22, 8.26, 17.77], [1.07, 8.34, 17.87], [3.07, 3.71, 17.91], [7.32, 3.71, 17.89], [7.25, 0.93, 18.77], [3.14, 0.94, 18.77], [1.06, 5.58, 18.77], [5.2, 5.56, 18.84], [3.13, 7.38, 19.65], [7.25, 7.38, 19.66], [5.18, 2.79, 19.7], [1.06, 2.78, 19.72], [5.19, 9.22, 20.57], [1.06, 9.23, 20.59], [7.25, 4.63, 20.64], [3.11, 4.64, 20.65], [7.23, 1.87, 21.51], [3.12, 1.85, 21.54], [1.05, 6.46, 21.56], [5.18, 6.47, 21.57], [3.12, 8.28, 22.37], [7.24, 8.28, 22.43], [5.17, 3.71, 22.48], [1.06, 3.71, 22.48], [0.99, 0.93, 23.31], [5.22, 0.92, 23.31], [7.23, 5.53, 23.41], [3.1, 5.6, 23.45], [7.22, 2.76, 24.28], [3.11, 2.86, 24.31], [1.07, 7.37, 24.34], [5.14, 7.37, 24.34], [3.1, 0.14, 24.95], [7.23, 9.15, 25.24], [1.13, 4.65, 25.27], [5.07, 4.65, 25.27], [2.01, 1.32, 12.41]], "top_of_the_easiest_route_A": [[4.62, 3.72, 0.49], [1.56, 3.72, 0.5], [7.22, 8.39, 0.56], [3.09, 1.33, 0.61], [7.22, 1.81, 1.34], [5.21, 6.38, 1.35], [0.98, 6.38, 1.35], [0.98, 1.77, 26.1], [5.21, 1.76, 26.1], [7.22, 6.43, 26.11], [3.09, 5.94, 26.84], [7.22, 3.78, 26.89], [1.56, 8.34, 26.95], [4.62, 8.33, 26.95], [5.07, 0.04, 2.18], [1.11, 0.04, 2.18], [7.21, 4.55, 2.21], [3.09, 4.75, 2.5], [5.12, 2.76, 3.1], [1.05, 2.76, 3.11], [3.09, 7.47, 3.12], [7.21, 7.37, 3.18], [3.08, 0.98, 3.98], [7.21, 0.91, 4.05], [5.2, 5.54, 4.14], [0.97, 5.53, 4.14], [1.03, 8.32, 4.96], [5.14, 8.32, 4.97], [7.2, 3.66, 5.01], [3.08, 3.66, 5.08], [5.14, 1.85, 5.87], [1.02, 1.84, 5.89], [3.08, 6.45, 5.9], [7.2, 6.46, 5.96], [3.07, 0.01, 6.79], [7.22, 0.01, 6.8], [1.01, 4.6, 6.87], [5.13, 4.6, 6.89], [1.03, 7.39, 7.72], [5.12, 7.39, 7.74], [7.19, 2.77, 7.76], [3.07, 2.76, 7.83], [5.1, 0.94, 8.59], [1.05, 0.93, 8.68], [3.06, 5.54, 8.68], [7.18, 5.52, 8.7], [7.24, 8.28, 9.53], [3.03, 8.33, 9.58], [1.0, 3.68, 9.61], [5.1, 3.62, 9.67], [1.0, 6.52, 10.51], [5.11, 6.4, 10.5], [7.18, 1.78, 10.44], [3.03, 1.9, 10.77], [5.16, 9.13, 11.2], [1.02, 0.05, 11.53], [7.13, 4.71, 11.42], [3.02, 4.66, 11.45], [7.22, 7.49, 12.39], [3.12, 7.44, 12.38], [0.82, 2.86, 12.38], [5.0, 3.14, 12.61], [1.07, 5.62, 13.2], [6.72, 0.89, 13.25], [3.7, 0.76, 13.33], [3.71, 5.39, 14.16], [6.69, 5.44, 14.2], [1.11, 0.86, 14.27], [5.24, 7.82, 14.47], [1.1, 7.47, 15.16], [3.15, 2.81, 15.09], [7.39, 2.86, 15.24], [3.24, 9.22, 15.99], [7.21, 9.21, 15.96], [1.18, 4.72, 15.94], [5.2, 4.47, 16.27], [3.24, 6.47, 16.81], [7.24, 6.45, 16.82], [5.22, 1.76, 16.94], [1.11, 1.83, 16.97], [5.23, 8.23, 17.77], [1.1, 8.29, 17.85], [3.09, 3.67, 17.9], [7.33, 3.68, 17.93], [7.27, 0.89, 18.76], [3.16, 0.89, 18.78], [1.08, 5.55, 18.76], [5.22, 5.54, 18.86], [3.15, 7.34, 19.63], [7.27, 7.35, 19.64], [5.19, 2.76, 19.71], [1.09, 2.75, 19.73], [5.21, 9.19, 20.58], [1.07, 9.2, 20.58], [7.27, 4.61, 20.65], [3.13, 4.61, 20.65], [7.24, 1.84, 21.5], [3.14, 1.83, 21.55], [1.07, 6.45, 21.54], [5.19, 6.44, 21.58], [3.12, 8.26, 22.36], [7.25, 8.25, 22.43], [5.17, 3.69, 22.48], [1.07, 3.7, 22.48], [0.99, 0.92, 23.3], [5.24, 0.91, 23.31], [7.24, 5.51, 23.4], [3.11, 5.58, 23.45], [7.23, 2.75, 24.27], [3.11, 2.86, 24.32], [1.08, 7.37, 24.34], [5.14, 7.37, 24.34], [3.1, 0.14, 24.94], [7.23, 9.15, 25.24], [1.13, 4.65, 25.27], [5.07, 4.65, 25.27], [7.04, 3.27, 13.2]]}, "run_times": ["search for forms and paths on the learned potential PET-MAD, 21 runs (108 to 117 atoms): 2 to 408 s each on 8 vCPUs (AMD EPYC, AMD EPYC 9755, Intel Xeon).", "search for forms and paths on the learned potential PET-MAD, 2 runs (108 to 117 atoms): 22 to 4,964 s each on 16 vCPUs (AMD EPYC, AMD EPYC 9755).", "force constants on the learned potential PET-MAD, from which DFT's optimiser starts, 19 runs (108 to 117 atoms): 34 to 148 s each on 8 vCPUs (AMD EPYC, AMD EPYC 9755, Intel Xeon).", "r²SCAN relaxations of forms, paths and saddles in the DFT code, 25 runs (108 to 117 atoms): 11 to 138 s each on one H100.", "r²SCAN single point, with a search for lower electronic states, in the DFT code, 24 runs (108 to 117 atoms): 32 to 46 s each on one H100.", "PBEsol stresses of the perfect crystal, for its lattice, in the DFT code (1 atoms): 5 s on 16 vCPUs (AMD EPYC).", "PBEsol single point, with a search for lower electronic states, in the DFT code, 10 runs (108 to 117 atoms): 20 to 25 s each on one H100.", "RPBE stresses of the perfect crystal, for its lattice, in the DFT code (1 atoms): 8 s on 16 vCPUs (AMD EPYC).", "RPBE single point, with a search for lower electronic states, in the DFT code, 10 runs (108 to 117 atoms): 13 to 31 s each on one H100.", "PBEsol single point, with a search for lower electronic states, in the DFT code, 2 runs (108 to 116 atoms): 136 to 275 s each on 16 vCPUs (AMD EPYC).", "RPBE single point, with a search for lower electronic states, in the DFT code, 2 runs (108 to 116 atoms): 125 to 513 s each on 16 vCPUs (AMD EPYC, Intel Xeon 6975P-C).", "r²SCAN relaxations of forms, paths and saddles in the DFT code, 4 runs (108 to 109 atoms): 306 to 1,621 s each on 8 vCPUs (AMD EPYC 9755).", "r²SCAN single point, with a search for lower electronic states, in the DFT code (108 atoms): 30 s on one H200."]}